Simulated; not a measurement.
{"formula": "SrCa4Cu2N4", "space_group": "P4/ncc", "property": "orbital make-up of the electronic states", "method": {"name": "r²SCAN, with Löwdin's projections of the states", "program": "our DFT code", "known_error": "In our tests on 61 crystals, our DFT code and VASP agreed within 0.05 eV on a centre and 1 point on a share nine times in ten, but another choice of orbitals often changes a share by 10 to 60% of itself, and typically moves a centre by 0.1 eV, or by 0.3 for an early metal's d and 0.7 for a metal's p."}, "notes": ["Our DFT code projects the states on free atoms' orbitals, made orthogonal by Löwdin's method, and our own script averages over energy, so counts and shares are approximate.", "A shell's centre is the mean energy of the middle 80% of its filled states, over all its element's atoms, and its marks are the means around their 10% and 90% points. Its count includes its share of the bonds, so a formally empty shell has one too.", "What a shell has below the lowest energy that is counted, as in the 2s bands of N, O and F, is left out, so its count can be short.", "Energies are from the valence-band top, and states are counted down to −12 eV. A shell may have gaps between its marks, so its centre is a mean and needn't be a level. Weight in a distant band can pull a mark far out, and the centre too.", "The shares of the highest filled and the lowest empty state are means over any states that are degenerate with them. Those within 0.3 eV can differ, since a flatter band nearby can outweigh that state.", "The rest of the states lies in shells that aren't named, such as most elements' outer s, or in no orbital, as between the atoms. Most metals' empty p shells aren't projected on, so their neighbours' counts and shares take in part of that weight.", "The empty d shells of Sr and Ca are projected on for the shares, and not for the counts.", "The d shells of Sr and Ca are wide enough to take in part of the neighbours' states, so their weight in the filled states can be too high."], "caution": "The crystal's structure or ground state is in some doubt; see the notes after the results.", "structure": {"origin_choice": 2, "cell": {"a": 8.096, "c": 12.375}, "sites": [["Sr", "4c", 0.25, 0.25, 0.1468], ["Ca", "16g", 0.0809, 0.6321, 0.0888], ["Cu", "8f", 0.094, 0.906, 0.25], ["N", "16g", 0.0606, 0.6306, 0.8956]], "relaxed_in": "r²SCAN", "starting_structure": "a guess, made by putting other elements into another crystal's structure, and relaxing or resizing it with learned potentials"}, "values": {"filled_shells": {"Cu 3d": {"electrons_per_atom": 9.5, "centre_eV": -2.69, "lower_mark_eV": -3.7, "upper_mark_eV": -1.0}, "N 2p": {"electrons_per_atom": 4.8, "centre_eV": -1.88, "lower_mark_eV": -3.8, "upper_mark_eV": -0.3}}, "shares_within_0.3_eV_of_the_valence_band_top_percent": {"N 2p": 58, "Cu 3d": 26, "Ca 3d": 11, "Sr 4d": 2, "the rest": 3}, "shares_within_0.3_eV_of_the_conduction_band_bottom_percent": {"Sr 4d": 24, "Ca 3d": 23, "N 2p": 11, "Cu 3d": 8, "the rest": 34}, "shares_of_the_highest_filled_state_percent": {"N 2p": 61, "Cu 3d": 25, "Ca 3d": 10, "Sr 4d": 1, "the rest": 3}, "shares_of_the_lowest_empty_state_percent": {"Sr 4d": 25, "Ca 3d": 20, "Cu 3d": 13, "N 2p": 3, "the rest": 39}}, "ground_state": {"method": "r²SCAN", "program": "our DFT code", "energy_above_hull_meV_per_atom": 0, "magnetic_order": "none"}, "notes_on_the_results": {"notes": ["The remaining notes are on the crystal's structure and ground state.", "In r²SCAN, a gap as narrow as this crystal's is often half the real one, or less."]}, "run_times": {"this_property": ["Our DFT code, r²SCAN single point with density of states, 2 runs (44 atoms, 48 k-points, 245-point k-mesh for the density of states): 80 to 84 s each on 16 vCPUs (AMD EPYC).", "Of these, the runs added for the analysis of the shells (methods run: r²SCAN) used 21 vCPU-minutes.", "Of these, the runs added for the analysis of the band edges (methods run: r²SCAN) used 22 vCPU-minutes.", "A calculation may also rest on runs that weren't added for it."]}}